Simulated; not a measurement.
{"formula": "Y4Rh", "space_group": "Pm", "property": "orbital make-up of the electronic states", "method": {"name": "r²SCAN, with Löwdin's projections of the states", "program": "our DFT code", "known_error": "In our tests on 61 crystals, our DFT code and VASP agreed within 0.05 eV on a centre and 1 point on a share nine times in ten, but another choice of orbitals often changes a share by 10 to 60% of itself, and typically moves a centre by 0.1 eV, or by 0.3 for an early metal's d and 0.7 for a metal's p."}, "notes": ["Our DFT code projects the states on free atoms' orbitals, made orthogonal by Löwdin's method, and our own script averages over energy, so counts and shares are approximate.", "A shell's centre is the mean energy of the middle 80% of its filled states, over all its element's atoms, and its marks are the means around their 10% and 90% points. Its count includes its share of the bonds, so a formally empty shell has one too.", "Energies are from the Fermi level, and states are counted down to −12 eV, or −17 for Y 4d. A shell may have gaps between its marks, so its centre is a mean and needn't be a level. Weight in a distant band can pull a mark far out, and the centre too.", "Densities of states are of both spins, and are converged to about 5%, except beside narrow peaks and in dips. Those at the Fermi level are averaged over about 0.1 eV, so beside a steep edge they take in its tail.", "The rest of the states lies in shells that aren't named, such as most elements' outer s, or in no orbital, as between the atoms. Most metals' empty p shells aren't projected on, so their neighbours' counts and shares take in part of that weight.", "The d shell of Y is wide enough to take in part of the neighbours' states, so its weight in the filled states and at the Fermi level can be too high."], "caution": "The crystal's structure or ground state is in some doubt; see the notes after the results.", "structure": {"cell": {"a": 6.372, "b": 9.659, "c": 7.073, "beta": 90.05}, "sites": [["Y", "1a", 0, 0, 0], ["Y", "1a", 0.2124, 0, 0.4984], ["Y", "1b", 0.502, 0.5, 0.57], ["Y", "1b", 0.7012, 0.5, 0.0828], ["Y", "2c", 0.0169, 0.3136, 0.7111], ["Y", "2c", 0.1817, 0.3176, 0.2131], ["Y", "2c", 0.5335, 0.1787, 0.8619], ["Y", "2c", 0.6787, 0.1855, 0.3609], ["Rh", "1a", 0.4099, 0, 0.1565], ["Rh", "1a", 0.8045, 0, 0.6544], ["Rh", "1b", 0.9169, 0.5, 0.4193]], "relaxed_in": "r²SCAN", "starting_structure": "a guess, made by putting other elements into another crystal's structure, and relaxing or resizing it with learned potentials"}, "values": {"filled_shells": {"Y 4d": {"electrons_per_atom": 2.0, "centre_eV": -1.36, "lower_mark_eV": -3.0, "upper_mark_eV": -0.2}, "Rh 4d": {"electrons_per_atom": 8.4, "centre_eV": -2.77, "lower_mark_eV": -3.2, "upper_mark_eV": -2.0}}, "states_at_the_fermi_level_per_eV_per_atom": 0.95, "mean_states_per_eV_per_atom_in_ranges_from_the_fermi_level": {"−1.5 to 0 eV": 0.83, "−0.3 to 0 eV": 1.05, "0 to 0.3 eV": 1.01, "0 to 1.5 eV": 1.22}, "shares_at_the_fermi_level_percent": {"Y 4d": 81, "Rh 4d": 5, "the rest": 15}, "states_at_the_fermi_level_per_eV_per_atom_of_its_element": {"Y 4d": 0.96, "Rh 4d": 0.23}}, "ground_state": {"method": "r²SCAN", "program": "our DFT code", "energy_above_hull_meV_per_atom": 27, "magnetic_order": "ferromagnetic"}, "notes_on_the_results": {"notes": ["Within 1.5 eV of the Fermi level the density of states, per eV and atom and averaged over about 0.1 eV, is highest (1.42) at +1.35 eV. Within 1.5 eV of the Fermi level it is lowest (0.59) at −1.15 eV.", "The remaining notes are on the crystal's structure and ground state.", "DFT often gives a metal weak moments that the real one lacks, so this one's may not be real."]}, "run_times": {"this_property": ["Our DFT code, r²SCAN single point with density of states (15 atoms, 120 k-points, 770-point k-mesh for the density of states, spin-polarised): 6.9 min on 16 vCPUs (AMD EPYC)."]}}